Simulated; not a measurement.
{"formula": "Y5Rh4Si10", "space_group": "P4/mbm", "property": "Bader charges", "method": {"name": "r²SCAN, with Bader's analysis of the density", "program": "our DFT code", "known_error": "In our tests on over 100 crystals, our DFT code's and VASP's mean charges of an element differed by 0.01 e in the median, and by about 0.3 e at most, in perchlorates, where our DFT code's match a calculation with all the electrons."}, "notes": ["Sites are numbered by element in the order of the structure's list, and are given only where an element's atoms differ by 0.05 e or more.", "A Bader charge is not an oxidation state: in a salt it's usually smaller, and in an alloy it also counts how the atoms share the space.", "Our own script averages the atoms' charges, and gives any maximum of the density on a bond between two like atoms of a non-metal or metalloid to those atoms.", "Electrons between the atoms, as in an electride, count as an atom's unless the density has a maximum there."], "structure": {"cell": {"a": 12.64, "c": 4.22}, "sites": [["Y", "2a", 0, 0, 0], ["Y", "4h", 0.1125, 0.6125, 0.5], ["Y", "4h", 0.3237, 0.8237, 0.5], ["Rh", "8i", 0.021, 0.244, 0], ["Si", "4g", 0.4339, 0.9339, 0], ["Si", "8i", 0.1614, 0.7983, 0], ["Si", "8j", -0.0029, 0.1603, 0.5]], "relaxed_in": "r²SCAN", "starting_structure": "a guess, made by putting other elements into a known structure and scaling its cell"}, "values": {"mean_charges_e": {"Y": 1.69, "Rh": -1.46, "Si": -0.26}, "charges_of_unlike_sites_e": {"Y1": 1.68, "Y2": 1.73, "Y3": 1.65, "Si1": -0.74, "Si2": -0.25, "Si3": -0.03}, "mean_basin_volumes_Å3": {"Y": 14.7, "Rh": 20.7, "Si": 18.1}}, "ground_state": {"method": "r²SCAN", "program": "our DFT code", "energy_above_hull_meV_per_atom": 50, "magnetic_order": "none"}, "run_times": {"this_property": ["Our DFT code, r²SCAN single point with Bader charges (38 atoms, 126 k-points): 50 s on 16 vCPUs (Intel Xeon)."]}}